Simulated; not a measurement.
{"material": "P2₁/m HfSe₃(101) on Cmc2₁ HfGeTe₄(010)", "family": "junctions of semiconductors and insulators", "design": {"substrate": "HfGeTe4", "film": "HfSe3", "fit": 1}, "method": "One abrupt interface between two stoichiometric slabs in vacuum, at 0 K, with the film strained to the substrate. Indices are on the axes of each space group's standard setting. Each crystal was relaxed beforehand in r²SCAN+rVV10 in VASP. The learned potential PET-MAD ranked its faces and endings, and with D3 chose the arrangement, and but for magnetic metals and some other magnets set the film's thinning and inner displacements and each slab's far face, which DFT holds as they are. r²SCAN+rVV10 in our DFT code (PAW, 480 eV, dipole correction) relaxed up to 6 Å on each side of the interface, and the same atoms of each slab alone, for up to three pairs of endings. The values are those of the pair with the highest work of separation less the cost of its two cuts, which is the potential's less what the bare slabs gain in DFT. Band edges are those of the unstrained bulk crystals in HSE06, plus any spin–orbit shift from r²SCAN in VASP, lined up by the atoms' potentials in each slab's middle, and followed to the interface along any field there.", "check_against_measurements": {"summary": "The valence offsets were compared with published measurements on 103 pairs, whatever face was measured, and the conduction offsets on 40, many of them derived from measured gaps. They were 0.91 and 0.93 eV off (root mean square). Half of the valence offsets were within 0.38 eV, but 19 missed by over 1 eV, and the worst by 3.9 eV. Sorted afterwards, those with a face that is said to be made neutral by a partly filled plane, or with a warning of a field, did no better than predicting no change, and those with a gap of over 6 eV were about 1.2 eV off. The work and the dipole are unchecked. About a fifth of the library was added after this comparison: most of its magnets, ordered alloys and semimetals, every crystal of over 24 atoms, and those with Pr, Nd or a noble gas.", "properties": {"valence offset": {"bar": "missed, with a mean error in a change of 0.92 eV, against a bar of 0.35 and 1.76 for predicting no change", "least_change_taken_as_resolved": "0.95 eV"}, "conduction offset": {"bar": "missed, with a mean error in a change of 0.70 eV, against a bar of 0.35 and 1.42 for predicting no change", "least_change_taken_as_resolved": "0.95 eV"}}}, "known_limit": "Our DFT code often warns that a k-mesh, which is shifted off Γ, lacks the crystal's symmetry. For 107 bulk crystals with that warning, the HSE06 gaps were within 0.1 eV of VASP's. Its effect on the slabs is untested.", "warnings": ["Spin–orbit coupling may close or invert HfGeTe₄'s gap, which these edges don't allow for, so they may be out by a few tenths of an eV.", "Nothing tests how far the two crystals would react in time, or whether this interface could be grown. Other faces, endings or oxygen contents can give very different values."], "substrate": {"formula": "HfGeTe4", "space_group": "Cmc2_1", "lattice_lengths_A": [3.98, 16.195, 11.036], "face": "(010)", "cells_in_the_ending": 1, "outer_planes_before_relaxing": "Te, Te at 1.3 Å, Te at 1.6 Å, Hf at 2.2 Å", "on_the_relaxed_bare_face": "each element's outermost atom lies at a depth of 0.0 Å for Te, 2.1 Å for Hf and 3.3 Å for Ge", "hse06_gap_eV": 0.65, "r2scan_rvv10_gap_without_spin_orbit_coupling_eV": 0.48, "spin_orbit_coupling_included": true, "bare_ionisation_energy_eV": 4.67, "bare_electron_affinity_eV": 4.01}, "film": {"formula": "HfSe3", "space_group": "P2_1/m", "lattice_lengths_A": [5.377, 3.723, 9.495], "face": "(101)", "cells_in_the_ending": 1, "outer_planes_before_relaxing": "Se₂, HfSe at 1.4 Å, HfSe at 1.9 Å", "on_the_relaxed_bare_face": "each element's outermost atom lies at a depth of 0.0 Å for Se and 1.6 Å for Hf", "note": "The lattice lengths are the unstrained crystal's, and the bare levels the strained film's.", "hse06_gap_eV": 0.83, "r2scan_rvv10_gap_without_spin_orbit_coupling_eV": 0.45, "spin_orbit_coupling_included": true, "bare_ionisation_energy_eV": 5.47, "bare_electron_affinity_eV": 4.64}, "fit": "3 cells of HfSe₃(101) on 3 of HfGeTe₄(010), with [010] along [001], in 131.8 Å² and 228 atoms; the film is strained by +3.8% and −1.2% in the plane and −1.1% along its normal", "values": {"valence_offset_eV": -0.44, "conduction_offset_eV": -0.26, "work_of_separation_J_per_m2": 0.19, "shortest_distance_across_A": 3.0, "interface_dipole_eV": 0.36, "alignment": "staggered (type II), with the lower conduction edge in HfSe₃ and the higher valence edge in HfGeTe₄"}, "standard_errors": {}, "definitions": {"valence_offset_eV": "The film's valence edge less the substrate's.", "conduction_offset_eV": "The film's conduction edge less the substrate's.", "work_of_separation_J_per_m2": "The energy to part the interface into two relaxed slabs, with the film still strained.", "shortest_distance_across_A": "The shortest distance between an atom of the substrate and one of the film.", "interface_dipole_eV": "How far joining raises the film's levels against the substrate's, from where a common vacuum level puts them."}, "search": ["the learned potential PET-MAD, with D3's dispersion, relaxed 32 placings of 2 pairs of endings, and has a work of separation of 0.19 J/m² for this one", "HfGeTe₄ ends, before relaxing and in one cell of its face, in Te, Te at 1.3 Å, Te at 1.6 Å, Hf at 2.2 Å", "HfSe₃ ends, before relaxing and in one cell of its face, in Se₂, HfSe at 1.4 Å, HfSe at 1.9 Å"], "other_endings": ["in the same DFT with HfSe₃ ending in Se, HfSe at 1.9 Å (the cut goes through a plane of Se₂, and leaves it partly filled, with Se), which ranks 0.11 J/m² behind: valence offset −0.60 eV, conduction offset −0.42 eV, dipole +0.09 eV and work of separation 0.12 J/m², with a bare ionisation energy of 5.35 eV for HfSe₃ and Se–Te nearest across (its joined cell's furthest atom, of Se, moved 0.55 Å; less sure, for charge in r²SCAN's own bands)"], "bonding": "shortest distance across 3.00 Å (Se–Te, the film's atom first); contacts within 1.17 times their covalent radii and 0.7 Å of both atoms' shortest: Se–Te 0.8 per nm² at 3.00 Å", "structure": {"cell_A": [[0.0, 11.036, 0.0], [-11.941, 0.0, 0.0], [0.0, 0.0, 60.48]], "symbols": "Te Te Te Hf Te Ge Ge Te Hf Te Te Te Te Te Te Hf Te Ge Ge Te Hf Te Te Te Te Te Te Hf Te Ge Ge Te Hf Te Te Te Te Te Te Hf Te Ge Ge Te Hf Te Te Te Te Te Te Hf Te Ge Ge Te Hf Te Te Te Te Te Te Hf Te Ge Ge Te Hf Te Te Te Te Te Te Hf Te Ge Ge Te Hf Te Te Te Te Te Te Hf Te Ge Ge Te Hf Te Te Te Te Te Te Hf Te Ge Ge Te Hf Te Te Te Se Se Se Hf Hf Se Se Se Se Se Se Hf Hf Se Se Se Se Se Se Hf Hf Se Se Se Se Se Se Hf Hf Se Se Se Se Se Se Hf Hf Se Se Se Se Se Se Hf Hf Se Se Se Se Se Se Hf Hf Se Se Se Se Se Se Hf Hf Se Se Se Se Se Se Hf Hf Se Se Se Se Se Se Hf Hf Se Se Se Se Se Se Hf Hf Se Se Se Se Se Se Hf Hf Se Se Se Se Se Se Hf Hf Se Se Se Se Se Se Hf Hf Se Se Se Se Se Se Hf Hf Se Se Se", "substrate_atoms": 108, "positions_from_the_learned_potential_A": [[-3.98, 10.69, 6.86], [-3.98, 2.1, 8.1], [-5.98, 8.02, 8.45], [-5.97, 0.03, 8.99], [-5.97, 4.68, 10.11], [-3.98, 7.64, 10.21], [-5.97, 2.11, 10.89], [-3.98, 10.21, 10.99], [-7.96, 5.53, 12.11], [-7.96, 2.52, 12.64], [-5.97, 7.59, 12.94], [-5.97, 5.19, 14.28], [-5.97, 10.71, 14.9], [-5.97, 2.07, 16.23], [-3.98, 8.04, 16.54], [-3.98, 0.01, 17.06], [-7.96, 4.68, 18.21], [-5.97, 7.61, 18.28], [-3.98, 2.09, 18.99], [-5.97, 10.2, 19.06], [-5.97, 5.53, 20.21], [-5.97, 2.52, 20.73], [-7.96, 7.59, 21.04], [-3.98, 5.19, 22.38], [-3.98, 10.71, 22.99], [-3.98, 2.07, 24.33], [-5.97, 8.04, 24.63], [-5.97, 11.04, 25.15], [-5.95, 4.67, 26.25], [-3.98, 7.63, 26.38], [-5.96, 2.1, 27.06], [-3.98, 10.2, 27.16], [-7.94, 5.52, 28.22], [-7.96, 2.49, 28.8], [-5.97, 7.59, 29.18], [-5.96, 5.13, 30.37], [-11.94, 10.69, 6.86], [-11.94, 2.1, 8.1], [-2.0, 8.02, 8.45], [-1.99, 0.03, 8.99], [-1.99, 4.68, 10.11], [-0.0, 7.64, 10.21], [-1.99, 2.11, 10.89], [-0.0, 10.21, 10.99], [-3.98, 5.53, 12.11], [-3.98, 2.52, 12.64], [-1.99, 7.59, 12.94], [-1.99, 5.19, 14.28], [-1.99, 10.71, 14.9], [-1.99, 2.07, 16.23], [-0.0, 8.04, 16.54], [-0.0, 0.01, 17.06], [-3.98, 4.68, 18.21], [-1.99, 7.61, 18.28], [-0.0, 2.09, 18.99], [-1.99, 10.2, 19.06], [-1.99, 5.53, 20.21], [-1.99, 2.52, 20.73], [-3.98, 7.59, 21.04], [-0.0, 5.19, 22.38], [-0.0, 10.71, 22.99], [-0.0, 2.07, 24.33], [-1.99, 8.04, 24.63], [-1.99, 11.03, 25.15], [-2.02, 4.67, 26.25], [-11.94, 7.64, 26.37], [-2.0, 2.1, 27.06], [-0.0, 10.2, 27.16], [-3.98, 5.54, 28.28], [-3.98, 2.49, 28.84], [-1.99, 7.61, 29.19], [-1.97, 5.17, 30.42], [-7.96, 10.69, 6.86], [-7.96, 2.1, 8.1], [-9.96, 8.02, 8.45], [-9.95, 0.03, 8.99], [-9.95, 4.68, 10.11], [-7.96, 7.64, 10.21], [-9.95, 2.11, 10.89], [-7.96, 10.21, 10.99], [-11.94, 5.53, 12.11], [-11.94, 2.52, 12.64], [-9.95, 7.59, 12.94], [-9.95, 5.19, 14.28], [-9.95, 10.71, 14.9], [-9.95, 2.07, 16.23], [-7.96, 8.04, 16.54], [-7.96, 0.01, 17.06], [-11.94, 4.68, 18.21], [-9.95, 7.61, 18.28], [-7.96, 2.09, 18.99], [-9.95, 10.2, 19.06], [-9.95, 5.53, 20.21], [-9.95, 2.52, 20.73], [-11.94, 7.59, 21.04], [-7.96, 5.19, 22.38], [-7.96, 10.71, 22.99], [-7.96, 2.07, 24.33], [-9.95, 8.04, 24.63], [-9.95, 0.0, 25.15], [-9.96, 4.67, 26.23], [-7.96, 7.63, 26.38], [-9.96, 2.11, 27.05], [-7.96, 10.2, 27.16], [-0.04, 5.54, 28.22], [-0.01, 2.49, 28.82], [-9.94, 7.57, 29.14], [-10.0, 5.07, 30.23], [-0.86, 3.55, 53.62], [-9.84, 5.39, 53.32], [-6.43, 5.39, 52.36], [-8.46, 3.55, 52.03], [-0.29, 5.39, 51.71], [-2.3, 3.55, 51.75], [-10.68, 3.55, 50.46], [-7.5, 5.39, 50.25], [-4.2, 3.57, 49.18], [-1.14, 5.39, 48.92], [-9.44, 5.42, 47.79], [-11.45, 3.54, 47.77], [-3.56, 5.41, 47.28], [-5.57, 3.54, 47.25], [-1.93, 3.55, 46.15], [-10.8, 5.35, 45.86], [-7.42, 3.59, 44.84], [-4.35, 5.39, 44.54], [-0.71, 5.42, 43.43], [-2.72, 3.54, 43.42], [-6.77, 5.41, 42.92], [-8.77, 3.54, 42.9], [-5.13, 3.55, 41.8], [-2.07, 5.35, 41.5], [-10.63, 3.59, 40.49], [-7.56, 5.39, 40.19], [-3.92, 5.42, 39.08], [-5.92, 3.54, 39.06], [-9.97, 5.41, 38.57], [-0.04, 3.54, 38.54], [-8.34, 3.55, 37.44], [-5.28, 5.36, 37.16], [-1.98, 3.56, 35.97], [-10.75, 5.4, 35.86], [-7.14, 5.42, 34.78], [-9.14, 3.56, 34.68], [-0.99, 5.39, 34.2], [-2.99, 3.53, 33.82], [-11.48, 3.53, 33.0], [-8.48, 5.41, 32.82], [-0.86, 7.23, 53.62], [-9.84, 9.07, 53.32], [-6.43, 9.07, 52.36], [-8.46, 7.23, 52.03], [-0.29, 9.07, 51.71], [-2.3, 7.23, 51.75], [-10.68, 7.23, 50.46], [-7.5, 9.07, 50.25], [-4.2, 7.25, 49.18], [-1.14, 9.06, 48.92], [-9.44, 9.1, 47.79], [-11.45, 7.22, 47.77], [-3.56, 9.08, 47.28], [-5.57, 7.21, 47.25], [-1.93, 7.23, 46.15], [-10.8, 9.03, 45.86], [-7.42, 7.27, 44.84], [-4.35, 9.07, 44.54], [-0.71, 9.1, 43.43], [-2.72, 7.22, 43.42], [-6.77, 9.08, 42.92], [-8.77, 7.21, 42.9], [-5.13, 7.23, 41.8], [-2.07, 9.03, 41.5], [-10.63, 7.27, 40.49], [-7.56, 9.07, 40.19], [-3.92, 9.1, 39.08], [-5.92, 7.22, 39.06], [-9.97, 9.08, 38.57], [-0.04, 7.21, 38.54], [-8.34, 7.25, 37.44], [-5.28, 9.04, 37.16], [-1.99, 7.22, 35.96], [-10.73, 9.09, 35.86], [-7.14, 9.1, 34.6], [-9.15, 7.25, 34.67], [-0.97, 9.07, 34.24], [-2.99, 7.23, 33.81], [-11.47, 7.23, 32.99], [-8.56, 9.06, 32.71], [-0.86, 10.91, 53.62], [-9.84, 1.71, 53.32], [-6.43, 1.71, 52.36], [-8.46, 10.91, 52.03], [-0.29, 1.71, 51.71], [-2.3, 10.91, 51.75], [-10.68, 10.91, 50.46], [-7.5, 1.71, 50.25], [-4.2, 10.93, 49.18], [-1.14, 1.71, 48.92], [-9.44, 1.74, 47.79], [-11.45, 10.89, 47.77], [-3.56, 1.73, 47.28], [-5.57, 10.89, 47.25], [-1.93, 10.91, 46.15], [-10.8, 1.68, 45.86], [-7.42, 10.95, 44.84], [-4.35, 1.71, 44.54], [-0.71, 1.74, 43.43], [-2.72, 10.89, 43.42], [-6.77, 1.73, 42.92], [-8.77, 10.89, 42.9], [-5.13, 10.91, 41.8], [-2.07, 1.68, 41.5], [-10.63, 10.95, 40.49], [-7.56, 1.71, 40.19], [-3.92, 1.74, 39.08], [-5.92, 10.89, 39.06], [-9.97, 1.73, 38.57], [-0.04, 10.89, 38.54], [-8.34, 10.92, 37.42], [-5.28, 1.68, 37.16], [-1.95, 10.9, 36.01], [-10.73, 1.71, 35.86], [-7.13, 1.73, 34.6], [-9.15, 10.92, 34.62], [-0.98, 1.69, 34.25], [-3.01, 10.9, 33.9], [-11.51, 10.91, 32.94], [-8.56, 1.74, 32.72]], "relaxed_positions_A": [[-3.98, 10.69, 6.86], [-3.98, 2.1, 8.1], [-5.98, 8.02, 8.45], [-5.97, 0.03, 8.99], [-5.97, 4.68, 10.11], [-3.98, 7.64, 10.21], [-5.97, 2.11, 10.89], [-3.98, 10.21, 10.99], [-7.96, 5.53, 12.11], [-7.96, 2.52, 12.64], [-5.97, 7.59, 12.94], [-5.97, 5.19, 14.28], [-5.97, 10.71, 14.9], [-5.97, 2.07, 16.23], [-3.98, 8.04, 16.54], [-3.98, 0.01, 17.06], [-7.96, 4.68, 18.21], [-5.97, 7.61, 18.28], [-3.98, 2.09, 18.99], [-5.97, 10.2, 19.06], [-5.97, 5.53, 20.21], [-5.97, 2.52, 20.73], [-7.96, 7.59, 21.04], [-3.98, 5.19, 22.38], [-3.98, 10.71, 22.99], [-3.98, 2.07, 24.33], [-5.97, 8.04, 24.63], [-5.97, 11.05, 25.16], [-5.95, 4.67, 26.28], [-3.98, 7.62, 26.38], [-5.96, 2.09, 27.08], [-3.98, 10.2, 27.16], [-7.94, 5.53, 28.25], [-7.96, 2.5, 28.82], [-5.97, 7.58, 29.19], [-5.95, 5.12, 30.39], [-11.94, 10.69, 6.86], [-11.94, 2.1, 8.1], [-2.0, 8.02, 8.45], [-1.99, 0.03, 8.99], [-1.99, 4.68, 10.11], [-0.0, 7.64, 10.21], [-1.99, 2.11, 10.89], [-0.0, 10.21, 10.99], [-3.98, 5.53, 12.11], [-3.98, 2.52, 12.64], [-1.99, 7.59, 12.94], [-1.99, 5.19, 14.28], [-1.99, 10.71, 14.9], [-1.99, 2.07, 16.23], [0.0, 8.04, 16.54], [0.0, 0.01, 17.06], [-3.98, 4.68, 18.21], [-1.99, 7.61, 18.28], [0.0, 2.09, 18.99], [-1.99, 10.2, 19.06], [-1.99, 5.53, 20.21], [-1.99, 2.52, 20.73], [-3.98, 7.59, 21.04], [0.0, 5.19, 22.38], [0.0, 10.71, 22.99], [0.0, 2.07, 24.33], [-1.99, 8.04, 24.63], [-1.99, 11.04, 25.16], [-2.01, 4.67, 26.28], [-11.94, 7.63, 26.37], [-1.99, 2.09, 27.09], [-0.0, 10.21, 27.16], [-3.98, 5.54, 28.29], [-3.98, 2.51, 28.85], [-1.99, 7.6, 29.18], [-1.97, 5.18, 30.45], [-7.96, 10.69, 6.86], [-7.96, 2.1, 8.1], [-9.96, 8.02, 8.45], [-9.95, 0.03, 8.99], [-9.95, 4.68, 10.11], [-7.96, 7.64, 10.21], [-9.95, 2.11, 10.89], [-7.96, 10.21, 10.99], [-11.94, 5.53, 12.11], [-11.94, 2.52, 12.64], [-9.95, 7.59, 12.94], [-9.95, 5.19, 14.28], [-9.95, 10.71, 14.9], [-9.95, 2.07, 16.23], [-7.96, 8.04, 16.54], [-7.96, 0.01, 17.06], [-11.94, 4.68, 18.21], [-9.95, 7.61, 18.28], [-7.96, 2.09, 18.99], [-9.95, 10.2, 19.06], [-9.95, 5.53, 20.21], [-9.95, 2.52, 20.73], [-11.94, 7.59, 21.04], [-7.96, 5.19, 22.38], [-7.96, 10.71, 22.99], [-7.96, 2.07, 24.33], [-9.95, 8.04, 24.63], [-9.95, 0.01, 25.16], [-9.96, 4.67, 26.26], [-7.96, 7.62, 26.38], [-9.96, 2.1, 27.08], [-7.96, 10.2, 27.16], [-0.03, 5.54, 28.24], [-0.01, 2.5, 28.84], [-9.94, 7.59, 29.13], [-10.01, 5.12, 30.29], [-0.85, 3.55, 53.63], [-9.84, 5.39, 53.33], [-6.43, 5.39, 52.36], [-8.46, 3.55, 52.03], [-0.29, 5.39, 51.71], [-2.3, 3.55, 51.76], [-10.67, 3.55, 50.46], [-7.5, 5.39, 50.25], [-4.2, 3.57, 49.18], [-1.14, 5.38, 48.92], [-9.44, 5.42, 47.79], [-11.45, 3.53, 47.77], [-3.56, 5.4, 47.28], [-5.56, 3.53, 47.25], [-1.92, 3.55, 46.16], [-10.8, 5.35, 45.86], [-7.42, 3.59, 44.84], [-4.35, 5.39, 44.55], [-0.71, 5.42, 43.44], [-2.71, 3.53, 43.42], [-6.76, 5.4, 42.93], [-8.77, 3.53, 42.9], [-5.13, 3.55, 41.8], [-2.07, 5.35, 41.51], [-10.63, 3.59, 40.49], [-7.55, 5.39, 40.19], [-3.91, 5.42, 39.08], [-5.92, 3.53, 39.07], [-9.97, 5.4, 38.57], [-0.04, 3.53, 38.55], [-8.34, 3.55, 37.45], [-5.27, 5.36, 37.15], [-1.99, 3.56, 35.97], [-10.75, 5.4, 35.87], [-7.14, 5.41, 34.83], [-9.14, 3.56, 34.68], [-0.99, 5.39, 34.2], [-2.99, 3.54, 33.82], [-11.46, 3.53, 33.01], [-8.44, 5.4, 32.83], [-0.85, 7.23, 53.63], [-9.84, 9.07, 53.33], [-6.43, 9.07, 52.36], [-8.46, 7.23, 52.03], [-0.29, 9.07, 51.71], [-2.3, 7.23, 51.76], [-10.67, 7.23, 50.46], [-7.5, 9.07, 50.25], [-4.2, 7.25, 49.18], [-1.14, 9.06, 48.92], [-9.44, 9.1, 47.79], [-11.45, 7.21, 47.77], [-3.56, 9.08, 47.28], [-5.56, 7.21, 47.25], [-1.92, 7.23, 46.16], [-10.8, 9.03, 45.86], [-7.42, 7.27, 44.84], [-4.35, 9.07, 44.55], [-0.71, 9.1, 43.44], [-2.71, 7.21, 43.42], [-6.76, 9.08, 42.93], [-8.77, 7.21, 42.9], [-5.13, 7.23, 41.8], [-2.07, 9.03, 41.51], [-10.63, 7.27, 40.49], [-7.55, 9.07, 40.19], [-3.91, 9.1, 39.08], [-5.92, 7.21, 39.07], [-9.97, 9.08, 38.57], [-0.04, 7.21, 38.55], [-8.34, 7.25, 37.45], [-5.29, 9.04, 37.16], [-2.01, 7.22, 35.96], [-10.73, 9.08, 35.87], [-7.14, 9.09, 34.61], [-9.15, 7.24, 34.68], [-0.97, 9.07, 34.24], [-2.98, 7.23, 33.79], [-11.47, 7.24, 32.99], [-8.58, 9.06, 32.73], [-0.85, 10.9, 53.63], [-9.84, 1.71, 53.33], [-6.43, 1.71, 52.36], [-8.46, 10.91, 52.03], [-0.29, 1.71, 51.71], [-2.3, 10.91, 51.76], [-10.67, 10.9, 50.46], [-7.5, 1.71, 50.25], [-4.2, 10.93, 49.18], [-1.14, 1.7, 48.92], [-9.44, 1.74, 47.79], [-11.45, 10.89, 47.77], [-3.56, 1.73, 47.28], [-5.56, 10.89, 47.25], [-1.92, 10.91, 46.16], [-10.8, 1.67, 45.86], [-7.42, 10.94, 44.84], [-4.35, 1.71, 44.55], [-0.71, 1.74, 43.44], [-2.71, 10.89, 43.42], [-6.76, 1.73, 42.93], [-8.77, 10.89, 42.9], [-5.13, 10.91, 41.8], [-2.07, 1.67, 41.51], [-10.63, 10.94, 40.49], [-7.55, 1.71, 40.19], [-3.91, 1.74, 39.08], [-5.92, 10.89, 39.07], [-9.97, 1.73, 38.57], [-0.04, 10.89, 38.55], [-8.34, 10.91, 37.42], [-5.29, 1.68, 37.16], [-1.97, 10.9, 36.01], [-10.73, 1.71, 35.87], [-7.14, 1.72, 34.61], [-9.16, 10.91, 34.64], [-0.98, 1.7, 34.26], [-3.0, 10.9, 33.88], [-11.5, 10.91, 32.96], [-8.58, 1.73, 32.74]], "largest_force_eV_per_A": 0.04}, "run_times": ["structure search with the learned potential PET-MAD and D3 (228 atoms): 385 s on 16 vCPUs (AMD EPYC).", "r²SCAN+rVV10 potentials and edges of a bulk crystal in our DFT code, 2 runs (8 to 12 atoms): 6 to 13 s each on 16 vCPUs (AMD EPYC, Intel Xeon).", "HSE06 band edges of a bulk crystal in our DFT code, 2 runs (8 to 12 atoms): 15 to 47 s each on 16 vCPUs (AMD EPYC, Intel Xeon).", "r²SCAN+rVV10 relaxation of a slab in our DFT code, 2 runs (228 atoms): 714 to 1,001 s each on 60 vCPUs (AMD EPYC, Intel Xeon).", "r²SCAN+rVV10 single point of a slab in our DFT code, 2 runs (228 atoms): 373 to 712 s each on 60 vCPUs (Intel Xeon).", "r²SCAN+rVV10 relaxation of a slab in our DFT code, 3 runs (108 to 120 atoms): 231 to 396 s each on 16 vCPUs (AMD EPYC, Intel Xeon).", "r²SCAN+rVV10 single point of a slab in our DFT code, 3 runs (108 to 120 atoms): 87 to 162 s each on 16 vCPUs (AMD EPYC).", "r²SCAN+rVV10 relaxation of a slab in our DFT code, with no result as it stopped with an error, 4 runs: 447 to 1,054 s each on 16 vCPUs (Intel Xeon).", "r²SCAN+rVV10 single point of a slab in our DFT code, with no result as it stopped with an error, 4 runs: 487 to 604 s each on 16 vCPUs (AMD EPYC)."]}